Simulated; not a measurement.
{"series": "added HX (0.5 per nm², or 1 for each (1×1) cell of the unreconstructed face), on bare bixbyite Y₂O₃(111)", "what_changes": "the halogen X", "about": "These values are gathered from the members' own records, and the series may have further members that aren't given here. A pair of members is compared in the methods that have both. The methods disagree on it if two put it in opposite orders, each by more than any stated margin, and it's otherwise too close to tell if one is within that margin. Signs are counted likewise. A percentage is null where the mean size is within the margin. Agreement between methods doesn't show that they're right.", "quantities": [{"quantity": "the mean energy of HX(g) → HX(surface, split or whole), in eV", "methods_and_checks": ["r²SCAN+rVV10, on the lowest structures that a search on learned potentials and DFT's relaxations found. A mean or a change counts from the starting surface. RPBE, rev-vdW-DF2 and HSE06 are single points on the r²SCAN+rVV10 structures and lattice, and of those only rev-vdW-DF2 has dispersion. The cell keeps the untreated lattice, so a modified layer can be strained. Energies have no zero-point, thermal or spin–orbit terms, and none is a barrier. These values haven't been checked against measurements."], "members": [{"member": "F", "note": "The added atoms lie on the surface, and break none of its back bonds. Still whole: 0 of the 1 HF.", "r²SCAN+rVV10": -3.07, "RPBE": -2.46, "rev-vdW-DF2": -2.82, "HSE06": -2.79}, {"member": "Cl", "note": "The added atoms lie on the surface, and break none of its back bonds. Still whole: 0 of the 1 HCl.", "r²SCAN+rVV10": -3.53, "RPBE": -2.7, "rev-vdW-DF2": -3.2, "HSE06": -3.23}, {"member": "Br", "note": "The added atoms lie on the surface, and break none of its back bonds. Still whole: 0 of the 1 HBr.", "r²SCAN+rVV10": -3.66, "RPBE": -2.78, "rev-vdW-DF2": -3.3, "HSE06": -3.36}], "agreement": {"margin": 0.03, "all methods": {"on_each_member's_sign": {"agree": 3, "disagree": 0}, "on_each_pair's_order": {"agree": 3, "disagree": 0}}, "RPBE against r²SCAN+rVV10": {"on_each_member's_sign": {"agree": 3, "disagree": 0}, "on_each_pair's_order": {"agree": 3, "disagree": 0}, "mean_difference": 0.773, "mean_absolute_difference_as_percent_of_the_mean_size": 22.6, "mean_absolute_difference_in_changes_between_members_as_percent_of_their_mean_size": 45.8}, "rev-vdW-DF2 against r²SCAN+rVV10": {"on_each_member's_sign": {"agree": 3, "disagree": 0}, "on_each_pair's_order": {"agree": 3, "disagree": 0}, "mean_difference": 0.313, "mean_absolute_difference_as_percent_of_the_mean_size": 9.2, "mean_absolute_difference_in_changes_between_members_as_percent_of_their_mean_size": 18.6}, "HSE06 against r²SCAN+rVV10": {"on_each_member's_sign": {"agree": 3, "disagree": 0}, "on_each_pair's_order": {"agree": 3, "disagree": 0}, "mean_difference": 0.293, "mean_absolute_difference_as_percent_of_the_mean_size": 8.6, "mean_absolute_difference_in_changes_between_members_as_percent_of_their_mean_size": 3.4}}}, {"quantity": "the rise of the vacuum level over the slab's inside, in eV", "methods_and_checks": ["r²SCAN+rVV10, on the lowest structures that a search on learned potentials and DFT's relaxations found. A mean or a change counts from the starting surface. RPBE, rev-vdW-DF2 and HSE06 are single points on the r²SCAN+rVV10 structures and lattice, and of those only rev-vdW-DF2 has dispersion. The cell keeps the untreated lattice, so a modified layer can be strained. Energies have no zero-point, thermal or spin–orbit terms, and none is a barrier. These values haven't been checked against measurements."], "members": [{"member": "F", "r²SCAN+rVV10": -0.15, "RPBE": -0.13, "rev-vdW-DF2": -0.15, "HSE06": -0.15}, {"member": "Cl", "r²SCAN+rVV10": 0.05, "RPBE": 0.06, "rev-vdW-DF2": 0.04, "HSE06": 0.06}, {"member": "Br", "r²SCAN+rVV10": 0.1, "RPBE": 0.11, "rev-vdW-DF2": 0.08, "HSE06": 0.11}], "agreement": {"margin": 0.03, "all methods": {"on_each_member's_sign": {"agree": 3, "disagree": 0}, "on_each_pair's_order": {"agree": 3, "disagree": 0}}, "RPBE against r²SCAN+rVV10": {"on_each_member's_sign": {"agree": 3, "disagree": 0}, "on_each_pair's_order": {"agree": 3, "disagree": 0}, "mean_difference": 0.0133, "mean_absolute_difference_as_percent_of_the_mean_size": 13.3, "mean_absolute_difference_in_changes_between_members_as_percent_of_their_mean_size": 4.0}, "rev-vdW-DF2 against r²SCAN+rVV10": {"on_each_member's_sign": {"agree": 3, "disagree": 0}, "on_each_pair's_order": {"agree": 3, "disagree": 0}, "mean_difference": -0.01, "mean_absolute_difference_as_percent_of_the_mean_size": 10.0, "mean_absolute_difference_in_changes_between_members_as_percent_of_their_mean_size": 8.0}, "HSE06 against r²SCAN+rVV10": {"on_each_member's_sign": {"agree": 3, "disagree": 0}, "on_each_pair's_order": {"agree": 3, "disagree": 0}, "mean_difference": 0.00667, "mean_absolute_difference_as_percent_of_the_mean_size": 6.7, "mean_absolute_difference_in_changes_between_members_as_percent_of_their_mean_size": 4.0}}}]}